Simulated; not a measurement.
{"material": "P6₃/mmc MoSe₂(0001) on P6₃/mmc BN(0001)", "family": "junctions of semiconductors and insulators", "design": {"substrate": "BN", "film": "MoSe2", "fit": 1}, "method": "One abrupt interface between two stoichiometric slabs in vacuum, at 0 K, with the film strained to the substrate. Indices are on the axes of each space group's standard setting. Each crystal was relaxed beforehand in r²SCAN+rVV10 in VASP. The learned potential PET-MAD ranked its faces and endings, and with D3 chose the arrangement, and but for magnetic metals and some other magnets set the film's thinning and inner displacements and each slab's far face, which DFT holds as they are. r²SCAN+rVV10 in our DFT code (PAW, 480 eV, dipole correction) relaxed up to 6 Å on each side of the interface, and the same atoms of each slab alone, for up to three pairs of endings. The values are those of the pair with the highest work of separation less the cost of its two cuts, which is the potential's less what the bare slabs gain in DFT. Band edges are those of the unstrained bulk crystals in HSE06, plus any spin–orbit shift from r²SCAN in VASP, lined up by the atoms' potentials in each slab's middle, and followed to the interface along any field there.", "check_against_measurements": {"summary": "The valence offsets were compared with published measurements on 103 pairs, whatever face was measured, and the conduction offsets on 40, many of them derived from measured gaps. They were 0.91 and 0.93 eV off (root mean square). Half of the valence offsets were within 0.38 eV, but 19 missed by over 1 eV, and the worst by 3.9 eV. Sorted afterwards, those with a face that is said to be made neutral by a partly filled plane, or with a warning of a field, did no better than predicting no change, and those with a gap of over 6 eV were about 1.2 eV off. The work and the dipole are unchecked. About a fifth of the library was added after this comparison: most of its magnets, ordered alloys and semimetals, every crystal of over 24 atoms, and those with Pr, Nd or a noble gas.", "properties": {"valence offset": {"bar": "missed, with a mean error in a change of 0.92 eV, against a bar of 0.35 and 1.76 for predicting no change", "least_change_taken_as_resolved": "0.95 eV"}, "conduction offset": {"bar": "missed, with a mean error in a change of 0.70 eV, against a bar of 0.35 and 1.42 for predicting no change", "least_change_taken_as_resolved": "0.95 eV"}}}, "warnings": ["Nothing tests how far the two crystals would react in time, or whether this interface could be grown. Other faces, endings or oxygen contents can give very different values."], "substrate": {"formula": "BN", "space_group": "P6_3/mmc", "lattice_lengths_A": [2.502, 2.502, 6.471], "face": "(0001)", "cells_in_the_ending": 1, "outer_planes_before_relaxing": "BN, BN at 3.2 Å", "on_the_relaxed_bare_face": "each element's outermost atom lies at a depth of 0.0 Å for B and 0.0 Å for N", "hse06_gap_eV": 5.52, "r2scan_rvv10_gap_without_spin_orbit_coupling_eV": 4.72, "spin_orbit_coupling_included": false, "bare_ionisation_energy_eV": 6.59, "bare_electron_affinity_eV": 1.07}, "film": {"formula": "MoSe2", "space_group": "P6_3/mmc", "lattice_lengths_A": [3.31, 3.31, 13.126], "face": "(0001)", "cells_in_the_ending": 1, "outer_planes_before_relaxing": "Se, Mo at 1.7 Å", "on_the_relaxed_bare_face": "each element's outermost atom lies at a depth of 0.0 Å for Se and 1.7 Å for Mo", "note": "The lattice lengths are the unstrained crystal's, and the bare levels the strained film's.", "hse06_gap_eV": 1.4, "r2scan_rvv10_gap_without_spin_orbit_coupling_eV": 1.0, "spin_orbit_coupling_included": true, "bare_ionisation_energy_eV": 5.4, "bare_electron_affinity_eV": 4.0}, "fit": "4 cells of MoSe₂(0001) on 7 of BN(0001), with [2-1-10] along [5-4-10], in 38.0 Å² and 132 atoms; the film is strained by +0.0% and +0.0% in the plane and +0.3% along its normal", "values": {"valence_offset_eV": 1.43, "conduction_offset_eV": -2.69, "work_of_separation_J_per_m2": 0.35, "shortest_distance_across_A": 3.48, "interface_dipole_eV": 0.24, "alignment": "straddling (type I), with the lower conduction edge in MoSe₂ and the higher valence edge in MoSe₂"}, "standard_errors": {}, "definitions": {"valence_offset_eV": "The film's valence edge less the substrate's.", "conduction_offset_eV": "The film's conduction edge less the substrate's.", "work_of_separation_J_per_m2": "The energy to part the interface into two relaxed slabs, with the film still strained.", "shortest_distance_across_A": "The shortest distance between an atom of the substrate and one of the film.", "interface_dipole_eV": "How far joining raises the film's levels against the substrate's, from where a common vacuum level puts them."}, "search": ["the learned potential PET-MAD, with D3's dispersion, relaxed 32 placings, and has a work of separation of 0.38 J/m² for this one", "BN ends, before relaxing and in one cell of its face, in BN, BN at 3.2 Å", "MoSe₂ ends, before relaxing and in one cell of its face, in Se, Mo at 1.7 Å"], "other_endings": [], "bonding": "shortest distance across 3.48 Å (Se–B, the film's atom first); contacts within 1.17 times their covalent radii and 0.7 Å of both atoms' shortest: none", "structure": {"cell_A": [[-1.251, 6.501, 0.0], [-5.005, -4.334, 0.0], [0.0, 0.0, 57.6]], "symbols": "B N B N B N B N B N B N B N B N B N B N B N B N B N B N B N B N B N B N B N B N B N B N B N B N B N B N B N B N B N B N B N B N B N B N B N B N B N B N B N B N B N B N Se Mo Se Se Mo Se Se Mo Se Se Mo Se Se Mo Se Se Mo Se Se Mo Se Se Mo Se Se Mo Se Se Mo Se Se Mo Se Se Mo Se Se Mo Se Se Mo Se Se Mo Se Se Mo Se", "substrate_atoms": 84, "positions_from_the_learned_potential_A": [[-3.74, -0.72, 7.28], [-2.49, -1.44, 7.28], [-2.51, -1.45, 10.61], [-3.76, -0.73, 10.61], [-3.75, -0.72, 13.97], [-2.5, -1.44, 13.97], [-2.5, -1.44, 17.21], [-3.75, -0.72, 17.21], [-3.75, -0.72, 20.57], [-2.5, -1.45, 20.57], [-2.52, -1.46, 23.89], [-3.77, -0.73, 23.89], [-4.99, 1.44, 7.28], [-3.74, 0.72, 7.28], [-3.76, 0.71, 10.61], [-5.01, 1.44, 10.61], [-5.0, 1.44, 13.97], [-3.75, 0.72, 13.97], [-3.75, 0.72, 17.21], [-5.0, 1.44, 17.21], [-5.0, 1.44, 20.57], [-3.75, 0.72, 20.57], [-3.77, 0.71, 23.89], [-5.03, 1.43, 23.9], [-2.49, 1.44, 7.28], [-1.23, 0.72, 7.28], [-1.26, 0.71, 10.61], [-2.51, 1.44, 10.61], [-2.5, 1.44, 13.97], [-1.25, 0.72, 13.97], [-1.25, 0.72, 17.21], [-2.5, 1.44, 17.21], [-2.5, 1.44, 20.57], [-1.25, 0.72, 20.56], [-1.27, 0.71, 23.88], [-2.52, 1.43, 23.87], [-3.74, 3.61, 7.28], [-2.49, 2.89, 7.28], [-2.51, 2.88, 10.61], [-3.76, 3.6, 10.61], [-3.75, 3.61, 13.97], [-2.5, 2.89, 13.97], [-2.5, 2.89, 17.21], [-3.75, 3.61, 17.21], [-3.75, 3.61, 20.57], [-2.5, 2.89, 20.57], [-2.52, 2.88, 23.89], [-3.77, 3.6, 23.89], [-4.99, -2.89, 7.28], [-4.99, 2.89, 7.28], [-5.01, 2.88, 10.61], [-5.01, -2.9, 10.61], [-5.0, -2.89, 13.97], [-5.0, 2.89, 13.97], [-5.0, 2.89, 17.21], [-5.0, -2.89, 17.21], [-5.0, -2.89, 20.57], [-5.0, 2.89, 20.56], [-5.03, 2.88, 23.89], [-5.03, -2.9, 23.88], [-1.23, 3.61, 7.28], [-4.99, -1.44, 7.28], [-5.01, -1.45, 10.61], [-1.26, 3.6, 10.61], [-1.25, 3.61, 13.97], [-5.0, -1.44, 13.97], [-5.0, -1.44, 17.21], [-1.25, 3.61, 17.21], [-1.25, 3.61, 20.57], [-5.0, -1.45, 20.57], [-5.03, -1.46, 23.89], [-1.27, 3.6, 23.89], [-1.23, -0.72, 7.28], [-1.23, 5.06, 7.28], [-1.26, 5.05, 10.61], [-1.26, -0.73, 10.61], [-1.25, -0.72, 13.97], [-1.25, 5.06, 13.97], [-1.25, 5.06, 17.21], [-1.25, -0.72, 17.21], [-1.25, -0.72, 20.57], [-1.25, 5.05, 20.57], [-1.27, 5.04, 23.89], [-1.27, -0.73, 23.88], [-4.46, 1.59, 50.32], [-4.46, -3.47, 48.66], [-4.46, 1.59, 47.01], [-4.46, -3.47, 43.74], [-4.46, 1.59, 42.08], [-4.46, -3.47, 40.42], [-4.46, 1.59, 37.15], [-4.46, -3.47, 35.49], [-4.46, 1.59, 33.83], [-4.45, -3.46, 30.59], [-4.45, 1.6, 28.94], [-4.45, -3.46, 27.29], [-3.83, -1.66, 50.32], [-5.08, -0.22, 48.66], [-3.83, -1.66, 47.01], [-5.09, -0.22, 43.74], [-3.84, -1.66, 42.08], [-5.08, -0.22, 40.42], [-3.84, -1.66, 37.15], [-5.09, -0.22, 35.49], [-3.84, -1.66, 33.83], [-5.08, -0.21, 30.59], [-3.83, -1.65, 28.94], [-5.08, -0.21, 27.28], [-1.96, 3.76, 50.32], [-1.96, -1.3, 48.66], [-1.96, 3.76, 47.01], [-1.96, -1.3, 43.74], [-1.96, 3.75, 42.08], [-1.96, -1.3, 40.42], [-1.96, 3.75, 37.15], [-1.96, -1.3, 35.49], [-1.96, 3.75, 33.83], [-1.95, -1.29, 30.59], [-1.95, 3.77, 28.94], [-1.95, -1.29, 27.28], [-1.33, 0.5, 50.32], [-2.58, 1.95, 48.66], [-1.33, 0.5, 47.01], [-2.58, 1.95, 43.74], [-1.33, 0.5, 42.08], [-2.58, 1.95, 40.42], [-1.33, 0.5, 37.15], [-2.58, 1.95, 35.49], [-1.33, 0.5, 33.83], [-2.58, 1.96, 30.59], [-1.33, 0.51, 28.94], [-2.58, 1.96, 27.29]], "relaxed_positions_A": [[-3.74, -0.72, 7.28], [-2.49, -1.44, 7.28], [-2.51, -1.45, 10.61], [-3.76, -0.73, 10.61], [-3.75, -0.72, 13.97], [-2.5, -1.44, 13.97], [-2.5, -1.44, 17.21], [-3.75, -0.72, 17.21], [-3.76, -0.73, 20.55], [-2.5, -1.45, 20.55], [-2.52, -1.46, 23.86], [-3.77, -0.74, 23.86], [-4.99, 1.44, 7.28], [-3.74, 0.72, 7.28], [-3.76, 0.71, 10.61], [-5.01, 1.44, 10.61], [-5.0, 1.44, 13.97], [-3.75, 0.72, 13.97], [-3.75, 0.72, 17.21], [-5.0, 1.44, 17.21], [-5.01, 1.44, 20.55], [-3.75, 0.72, 20.55], [-3.77, 0.71, 23.86], [-5.02, 1.43, 23.87], [-2.49, 1.44, 7.28], [-1.23, 0.72, 7.28], [-1.26, 0.71, 10.61], [-2.51, 1.44, 10.61], [-2.5, 1.44, 13.97], [-1.25, 0.72, 13.97], [-1.25, 0.72, 17.21], [-2.5, 1.44, 17.21], [-2.5, 1.44, 20.55], [-1.25, 0.72, 20.55], [-1.27, 0.71, 23.84], [-2.52, 1.43, 23.84], [-3.74, 3.61, 7.28], [-2.49, 2.89, 7.28], [-2.51, 2.88, 10.61], [-3.76, 3.6, 10.61], [-3.75, 3.61, 13.97], [-2.5, 2.89, 13.97], [-2.5, 2.89, 17.21], [-3.75, 3.61, 17.21], [-3.76, 3.61, 20.55], [-2.5, 2.89, 20.55], [-2.52, 2.88, 23.86], [-3.77, 3.6, 23.87], [-4.99, -2.89, 7.28], [-4.99, 2.89, 7.28], [-5.01, 2.88, 10.61], [-5.01, -2.9, 10.61], [-5.0, -2.89, 13.97], [-5.0, 2.89, 13.97], [-5.0, 2.89, 17.21], [-5.0, -2.89, 17.21], [-5.01, -2.89, 20.55], [-5.01, 2.89, 20.55], [-5.02, 2.88, 23.86], [-5.02, -2.9, 23.84], [-1.23, 3.61, 7.28], [-4.99, -1.44, 7.28], [-5.01, -1.45, 10.61], [-1.26, 3.6, 10.61], [-1.25, 3.61, 13.97], [-5.0, -1.44, 13.97], [-5.0, -1.44, 17.21], [-1.25, 3.61, 17.21], [-1.25, 3.61, 20.55], [-5.01, -1.45, 20.55], [-5.02, -1.46, 23.86], [-1.27, 3.6, 23.86], [-1.23, -0.72, 7.28], [-1.23, 5.06, 7.28], [-1.26, 5.05, 10.61], [-1.26, -0.73, 10.61], [-1.25, -0.72, 13.97], [-1.25, 5.06, 13.97], [-1.25, 5.06, 17.21], [-1.25, -0.72, 17.21], [-1.25, -0.73, 20.55], [-1.25, 5.05, 20.55], [-1.27, 5.04, 23.86], [-1.27, -0.74, 23.85], [-4.45, 1.6, 50.3], [-4.45, -3.46, 48.65], [-4.45, 1.6, 47.0], [-4.45, -3.46, 43.72], [-4.45, 1.6, 42.06], [-4.45, -3.46, 40.4], [-4.45, 1.6, 37.14], [-4.45, -3.46, 35.48], [-4.45, 1.6, 33.82], [-4.45, -3.46, 30.6], [-4.45, 1.6, 28.94], [-4.45, -3.46, 27.29], [-3.83, -1.65, 50.3], [-5.08, -0.21, 48.65], [-3.83, -1.65, 47.0], [-5.08, -0.21, 43.72], [-3.83, -1.65, 42.06], [-5.08, -0.21, 40.4], [-3.83, -1.65, 37.14], [-5.08, -0.21, 35.48], [-3.83, -1.65, 33.82], [-5.08, -0.21, 30.6], [-3.83, -1.65, 28.94], [-5.08, -0.21, 27.29], [-1.95, 3.77, 50.3], [-1.95, -1.29, 48.65], [-1.95, 3.77, 47.0], [-1.95, -1.29, 43.72], [-1.95, 3.76, 42.06], [-1.95, -1.29, 40.4], [-1.95, 3.76, 37.14], [-1.95, -1.29, 35.48], [-1.95, 3.76, 33.82], [-1.95, -1.29, 30.6], [-1.95, 3.77, 28.94], [-1.95, -1.29, 27.29], [-1.32, 0.52, 50.3], [-2.57, 1.96, 48.65], [-1.33, 0.52, 47.0], [-2.58, 1.96, 43.72], [-1.33, 0.51, 42.06], [-2.58, 1.96, 40.4], [-1.33, 0.51, 37.14], [-2.58, 1.96, 35.48], [-1.33, 0.51, 33.82], [-2.58, 1.96, 30.6], [-1.33, 0.52, 28.94], [-2.58, 1.96, 27.29]], "largest_force_eV_per_A": 0.025}, "run_times": ["structure search with the learned potential PET-MAD and D3 (132 atoms): 373 s on 16 vCPUs (Intel Xeon).", "r²SCAN+rVV10 potentials and edges of a bulk crystal in our DFT code, 2 runs (4 to 6 atoms): 3 to 5 s each on 16 vCPUs (AMD EPYC).", "HSE06 band edges of a bulk crystal in our DFT code, 2 runs (4 to 6 atoms): 4 to 9 s each on 16 vCPUs (AMD EPYC).", "r²SCAN+rVV10 relaxation of a slab in our DFT code, 3 runs (48 to 132 atoms): 42 to 357 s each on 16 vCPUs (AMD EPYC).", "r²SCAN+rVV10 single point of a slab in our DFT code, 3 runs (48 to 132 atoms): 24 to 148 s each on 16 vCPUs (AMD EPYC)."]}